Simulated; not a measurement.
{"formula": "RaAl2As2O7", "space_group": "R32", "property": "orbital make-up of the electronic states", "method": {"name": "r²SCAN, with Löwdin's projections of the states", "program": "our DFT code", "known_error": "In our tests on 61 crystals, our DFT code and VASP agreed within 0.05 eV on a centre and 1 point on a share nine times in ten, but another choice of orbitals often changes a share by 10 to 60% of itself, and typically moves a centre by 0.1 eV, or by 0.3 for an early metal's d and 0.7 for a metal's p."}, "notes": ["Our DFT code projects the states on free atoms' orbitals, made orthogonal by Löwdin's method, and our own script averages over energy, so counts and shares are approximate.", "A shell's centre is the mean energy of the middle 80% of its filled states, over all its element's atoms, and its marks are the means around their 10% and 90% points. Its count includes its share of the bonds, so a formally empty shell has one too.", "What a shell has below the lowest energy that is counted, as in the 2s bands of N, O and F, is left out, so its count can be short.", "Energies are from the valence-band top, and states are counted down to −12 eV, or −17 for As 4s. A shell may have gaps between its marks, so its centre is a mean and needn't be a level. Weight in a distant band can pull a mark far out, and the centre too.", "The shares of the highest filled and the lowest empty state are means over any states that are degenerate with them. Those within 0.3 eV can differ, since a flatter band nearby can outweigh that state.", "The rest of the states lies in shells that aren't named, such as most elements' outer s, or in no orbital, as between the atoms. Most metals' empty p shells aren't projected on, so their neighbours' counts and shares take in part of that weight.", "The empty d shell of Ra is projected on for the shares, and not for the counts.", "The d shell of Ra is wide enough to take in part of the neighbours' states, so its weight in the filled states can be too high.", "The values leave out spin–orbit coupling.", "The remaining notes are on the crystal's structure and ground state.", "Nearly all the compounds of Ra from which the hull is built are copies of like elements' compounds, so a missing competing phase is likelier than usual.", "The gap in r²SCAN is typically 20 to 30% too narrow, by our tests."], "values": {"filled_shells": {"Al 3p": {"electrons_per_atom": 0.7, "centre_eV": -3.48, "lower_mark_eV": -6.7, "upper_mark_eV": -1.3}, "As 4s": {"electrons_per_atom": 1.3, "centre_eV": -6.46, "lower_mark_eV": -9.5, "upper_mark_eV": -0.1}, "As 4p": {"electrons_per_atom": 1.7, "centre_eV": -3.45, "lower_mark_eV": -5.3, "upper_mark_eV": -0.1}, "O 2p": {"electrons_per_atom": 5.1, "centre_eV": -2.67, "lower_mark_eV": -5.9, "upper_mark_eV": -0.7}}, "shares_within_0.3_eV_of_the_valence_band_top_percent": {"O 2p": 56, "As 4p": 22, "As 4s": 16, "Ra 6d": 3, "Al 3p": 1, "the rest": 3}, "shares_within_0.3_eV_of_the_conduction_band_bottom_percent": {"As 4p": 45, "O 2p": 16, "Ra 6d": 14, "Al 3p": 3, "As 4s": 1, "the rest": 21}, "shares_of_the_highest_filled_state_percent": {"O 2p": 55, "As 4p": 23, "As 4s": 17, "Ra 6d": 3, "the rest": 2}, "shares_of_the_lowest_empty_state_percent": {"As 4p": 48, "Ra 6d": 15, "O 2p": 14, "Al 3p": 3, "the rest": 20}}, "structure": {"cell": {"a": 5.357, "c": 24.45}, "sites": [["Ra", "3a", 0, 0, 0], ["Al", "6c", 0, 0, 0.4308], ["As", "6c", 0, 0, 0.2274], ["O", "3b", 0, 0, 0.5], ["O", "18f", 0.0108, 0.4504, 0.9314]], "relaxed_in": "r²SCAN", "starting_structure": "a guess, made by putting other elements into another crystal's structure, with its cell estimated from like compounds, by learned potentials and a fit to DFT's volumes"}, "ground_state": {"method": "r²SCAN", "program": "our DFT code", "energy_above_hull_meV_per_atom": 0, "magnetic_order": "none"}, "run_times": {"this_property": ["Our DFT code, r²SCAN single point with density of states, 2 runs (12 atoms, 6×6×6 k-mesh, 12×12×12 k-mesh for the density of states): 68 to 70 s each on 16 vCPUs (Intel Xeon).", "Of these, the runs added for the analysis of the shells (methods run: r²SCAN) used 19 vCPU-minutes.", "Of these, the runs added for the analysis of the band edges (methods run: r²SCAN) used 18 vCPU-minutes.", "A calculation may also rest on runs that weren't added for it."]}}